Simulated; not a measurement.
{"series": "Rh in place of Mo at the dislocations of Mo", "what_changes": "the dislocation", "about": "These values are gathered from the members' own records, and the series may have further members that aren't given here. A pair of members is compared in the methods that have both. The methods disagree on it if two put it in opposite orders, each by more than any stated margin, and it's otherwise too close to tell if one is within that margin. Signs are counted likewise. A percentage is null where the mean size is within the margin. Agreement between methods doesn't show that they're right.", "quantities": [{"quantity": "the binding energy at the best place found, in eV (positive for attraction)", "methods_and_checks": ["Plane-wave PAW DFT, on periodic arrays of dislocations 1 to 4 nm apart. PBEsol relaxed the structures, or RPBE those of Fe, Co and Ni, and the other methods are single points. This kind of calculation narrowly missed its check against measurements. r²SCAN gave 9 of 13 bindings within a factor of 1.5 (median error 18%), while H in Al, N in Fe, O in Ta and Ag in Al were 36 to 70% too weak. Differences between like cases had 13 of 16 signs right, but a median error of 53%, where 50% was allowed. That covers only the hosts Al, Fe, Ni, Cu, Ag, Ta and W."], "members": [{"member": "1/2⟨111⟩ edge dislocation", "PBEsol": 1.09, "r²SCAN": 1.16, "RPBE": 1.03}, {"member": "1/2⟨111⟩ screw dislocation", "PBEsol": 0.88, "r²SCAN": 0.86, "RPBE": 0.83}, {"member": "1/2⟨111⟩ 71° mixed dislocation", "PBEsol": 0.92, "r²SCAN": 0.95, "RPBE": 0.85}, {"member": "⟨100⟩ edge dislocation", "PBEsol": 1.43, "r²SCAN": 1.49, "RPBE": 1.33}], "agreement": {"margin": 0.03, "all methods": {"on_each_member's_sign": {"agree": 4, "disagree": 0}, "on_each_pair's_order": {"agree": 5, "disagree": 0, "too_close_to_tell": 1}}, "r²SCAN against PBEsol": {"on_each_member's_sign": {"agree": 4, "disagree": 0}, "on_each_pair's_order": {"agree": 6, "disagree": 0}, "mean_difference": 0.035, "mean_absolute_difference_as_percent_of_the_mean_size": 4.2, "mean_absolute_difference_in_changes_between_members_as_percent_of_their_mean_size": 16.5}, "RPBE against PBEsol": {"on_each_member's_sign": {"agree": 4, "disagree": 0}, "on_each_pair's_order": {"agree": 5, "disagree": 0, "too_close_to_tell": 1}, "mean_difference": -0.07, "mean_absolute_difference_as_percent_of_the_mean_size": 6.5, "mean_absolute_difference_in_changes_between_members_as_percent_of_their_mean_size": 8.8}}}]}